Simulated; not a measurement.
{"title": "Diffusion of Au through Ta₄N₅, as an interstitial", "series": ["Au in conducting nitrides, between the sites", "Guests in Ta₄N₅, between the sites"], "method": "Plane-wave PAW DFT in our DFT code, in a neutral periodic cell of the ideal crystal, of fixed size, at 0 K, with no zero-point energy or spin–orbit coupling. The learned potentials PET-MAD-S 1.6 and PET-OMat-S 1.0 proposed starting structures, and give none of the values. r²SCAN relaxed them with quicker settings: a 2×2×2 k-mesh, a smearing of 0.2 eV, coarser grids, larger cores for a host's late metals, and plane waves that fade out around 390 eV. r²SCAN's energies are single points at those structures, on a 5×5×5 mesh (interpolated from a coarser one) with that cutoff at 510 eV and a search for lower electronic and magnetic states, and are extrapolated from a smearing of 0.1 eV to none. PBEsol, RPBE and optB86b-vdW gave single points on the coarse mesh, with spin only where r²SCAN has moments and with those structures stretched to each one's own lattice, and take r²SCAN's correction for the mesh. Tantalum has 13 valence electrons.", "search": "As the barrier was high, each potential led a search of its own. In the one that is kept, the potential found 25 forms and tried 113 paths between them. Over both, r²SCAN made 50 relaxations, screened the saddles that could matter by single points, and made 30 climbing-image elastic bands, from bent starts. No saddle's vibrations were calculated. The search lets the guest push out a host atom that stays near, but adds no other defect to the ideal crystal. This is diffusion through the perfect lattice, while in a real film grain boundaries are often much faster.", "definitions": "The migration barrier is the highest saddle of the lowest path found on which the guest can travel without end, over the defect's lowest form. The highest saddle over the guest's own element is the solution energy plus the barrier. The guest comes from face-centred cubic Au. A relaxation volume is by how much the defect would swell the crystal at a fixed shape (which the bulk modulus also assumes), and directions are on the conventional cell's three axes.", "known_errors": "Interstitials' barriers in compounds haven't been checked against measurements. In tests, a final mesh 1.6 times as dense moved 9 barriers by 0.01 eV on average (0.4% of their size, and 0.03 eV at most), and 21 vacancies' formation energies by 0.03 eV on average (1.4% of their size, and 0.13 eV at most). Cells of twice the size moved 14 barriers by 0.09 eV on average (3.0% of their size, and 0.39 eV at most), and 12 vacancies' formation energies by 0.07 eV on average (2.3% of their size, and 0.29 eV at most). VASP in our DFT code's place moved 7 barriers by 0.01 eV on average (0.3% of their size, and 0.02 eV at most), and 4 vacancies' formation energies by 0.01 eV on average (0.3% of their size, and 0.02 eV at most). The search can miss a lower path or form. Of 53 routes that a test searched again, twice as hard and with other potentials, 4 ended with a saddle or a resting form over 0.1 eV lower, and 2 with one that much higher, by up to 23% of the barrier. ", "doubts": ["Some of these results are doubtful; see the notes after them."], "host": {"name": "Ta₄N₅", "structure": "rock salt with ordered vacancies on a fifth of the metal sites", "space_group": "I4/m (87)", "r²SCAN lattice constants, Å": [6.864, 6.864, 4.267], "r²SCAN bulk modulus, GPa": 311, "supercell": "135 sites, at least 12.6 Å from their images", "formation energy, eV per atom": {"r²SCAN": -1.26, "PBEsol": -1.26, "RPBE": -0.89, "optB86b-vdW": -1.26}, "r²SCAN mean Bader charges, e": {"Ta": 2.19, "N": -1.75}, "r²SCAN chemical potentials, in eV from the pure elements'": {"Ta-rich": {"Ta": 0.0, "N": -2.27}, "N-rich (where Ta vacancies cost nothing)": {"Ta": -1.96, "N": -0.7}}}, "values": {"migration barrier, eV": {"r²SCAN": 4.09, "PBEsol": 4.27, "RPBE": 3.7, "optB86b-vdW": 4.16}, "solution energy, eV": {"r²SCAN": 6.15, "PBEsol": 5.88, "RPBE": 6.09, "optB86b-vdW": 5.85}, "highest saddle over the guest's own element, eV": {"r²SCAN": 10.24, "PBEsol": 10.14, "RPBE": 9.79, "optB86b-vdW": 10.02}, "directions": "That barrier is for travel along [0 0 1] or any equivalent.", "migration barrier in all three dimensions (an upper bound), eV": {"r²SCAN": 4.43, "PBEsol": 4.84, "RPBE": 4.17, "optB86b-vdW": 4.61}, "agreement": "r²SCAN, PBEsol, RPBE and optB86b-vdW put the migration barrier from 3.70 to 4.27 eV, a spread of 14% of r²SCAN's value."}, "rates": {"about": "Each is log₁₀ of a rate in s⁻¹, as ν exp(−E/kT) with that functional's energy. ν is 2.9 THz, the frequency in a sine-shaped well of the limiting hop's r²SCAN height, length and mass. That leaves out the entropy and the number of equivalent hops, which can add two or more decades, and an error of 0.1 eV is 0.75 decades at 400 °C.", "one interstitial's passages over the highest saddle": {"100 °C": {"r²SCAN": -42.8, "PBEsol": -45.2, "RPBE": -37.5, "optB86b-vdW": -43.8}, "400 °C": {"r²SCAN": -18.1, "PBEsol": -19.5, "RPBE": -15.2, "optB86b-vdW": -18.7}, "800 °C": {"r²SCAN": -6.7, "PBEsol": -7.6, "RPBE": -4.9, "optB86b-vdW": -7.1}}}, "the lowest form, in r²SCAN": {"form": "The guest lies off the sites, 1.72 Å from the nearest.", "guest's nearest atoms' distances, Å": {"N": [2.09, 2.38, 2.38, 2.39, 2.39, 2.58]}, "guest's Bader charge, e": 0.23, "guest's Bader volume, Å³": 14.9, "guest's moment, μB": 0.0, "relaxation volume, Å³": 12.1, "atoms around the guest (x y z from it, Å)": "N 0.00 0.00 2.09; N -0.69 -2.24 -0.45; N -2.24 0.69 -0.45; N 2.24 -0.69 -0.45; N 0.69 2.24 -0.45; N 0.00 0.01 -2.58; Ta -1.98 0.76 1.84; Ta -0.76 -1.98 1.84; Ta 1.98 -0.75 1.84; Ta 0.76 1.98 1.84; Ta -2.80 -1.54 -0.43; Ta 1.55 -2.80 -0.43; Ta -1.54 2.81 -0.43; Ta 2.81 1.55 -0.43; Ta -0.73 -1.95 -2.62; Ta 1.96 -0.73 -2.62; Ta -1.96 0.74 -2.63; Ta 0.74 1.96 -2.62"}, "the highest saddle, in r²SCAN": {"on a hop in which": "the guest moves 1.98 Å", "guest's nearest atoms' distances, Å": {"N": [2.32], "Ta": [2.5, 2.53, 2.58, 2.59]}, "guest's Bader charge, e": -0.59, "guest's Bader volume, Å³": 20.6, "guest's moment, μB": 0.0, "relaxation volume, Å³": 24.1, "atoms around the guest (x y z from it, Å)": "N 2.14 0.89 0.00; Ta -1.02 -2.28 0.00; Ta -2.34 0.96 0.00; Ta 0.83 2.45 0.00; Ta 2.32 -1.15 0.00; N -0.67 -2.14 2.10; N -0.67 -2.14 -2.11; N 1.19 -2.84 0.00; N 2.14 -0.67 2.12; N 2.14 -0.67 -2.12; N -2.18 0.67 2.10; N -2.18 0.67 -2.10; N -2.85 -1.24 0.00; N 0.59 2.20 2.12; N 0.59 2.20 -2.12; N -1.31 2.84 0.00"}, "path": {"about": "Energies here are r²SCAN's with the quicker settings, over form A, which is the lowest with the final ones. These hops can be repeated without end, and each round advances the guest by 4.27 Å along [0 0 1] on average.", "forms": {"A": {"energy, eV": 0.0, "form": "The guest lies off the sites, 1.72 Å from the nearest."}, "B": {"energy, eV": 2.53, "form": "The guest lies off the sites, 0.99 Å from the nearest. Empty or shared sites: N (1.0 Å from the guest), N (3.3 Å from the guest). An atom of N (2.7 Å from the guest) lies off the sites, 1.42 Å from an atom of N. An atom of N (3.7 Å from the guest) lies off the sites, 1.42 Å from an atom of N."}}, "hops": [{"from": "A", "to": "B", "in which": "an atom of N moves 2.31 Å", "top, eV": 3.66}, {"from": "B", "to": "B", "in which": "the guest moves 1.98 Å", "top, eV": 3.92}, {"from": "B", "to": "A", "in which": "an atom of N moves 2.31 Å", "top, eV": 3.66}, {"from": "A", "to": "A", "in which": "the guest moves 0.82 Å", "top, eV": 0.13}]}, "notes_on_the_results": {"doubts": ["With the quicker settings r²SCAN also found a structure 0.18 eV under the lowest interstitial, in which the defect has come apart or disordered the host. It isn't counted."]}, "run_times": ["r²SCAN relaxation of the perfect supercell, in our DFT code (135 atoms): 188 s on 16 vCPUs (AMD EPYC).", "r²SCAN single points at the full cutoff, on the fine mesh with a search for lower electronic states, and on the coarse mesh, in our DFT code, 7 runs (135 to 136 atoms): 647 to 4,774 s each on 16 vCPUs (AMD EPYC, AMD EPYC 9755, Intel Xeon, Intel Xeon 6975P-C).", "single points in PBEsol, RPBE, optB86b-vdW, in our DFT code, 2 runs (135 to 136 atoms): 196 to 4,719 s each on 8 vCPUs (AMD EPYC, AMD EPYC 9755).", "relaxations of a reference crystal or molecule in each functional, in our DFT code, 8 runs (1 to 9 atoms): 5 to 170 s each on 8 vCPUs (AMD EPYC, Intel Xeon).", "a search for forms and paths with the learned potential PET-MAD-S 1.6, which only proposes structures, 2 runs (136 atoms): 1,557 to 2,596 s each on 8 vCPUs (AMD EPYC, Intel Xeon).", "a stretch of the search for the lowest path, which is many r²SCAN relaxations and elastic bands, in our DFT code, 12 runs (136 atoms): 867 to 4,325 s each on 16 vCPUs (AMD EPYC, AMD EPYC 9755, Intel Xeon).", "a search for forms and paths with the learned potential PET-OMat-S 1.0, which only proposes structures (136 atoms): 4,606 s on 8 vCPUs (AMD EPYC)."]}